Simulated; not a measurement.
{"material": "Fm-3m NiSi₂(111) on Pnma Ca₂SiO₄(100)", "family": "metals on semiconductors and insulators", "design": {"substrate": "Ca2SiO4", "film": "NiSi2", "fit": 1}, "method": "One abrupt interface between two stoichiometric slabs in vacuum, at 0 K, with the film strained to the substrate. Indices are on the axes of each space group's standard setting. Each crystal was relaxed beforehand in r²SCAN+rVV10 in VASP. The learned potential PET-MAD ranked its faces and endings, and with D3 chose the arrangement, and but for magnetic metals and some other magnets set the film's thinning and inner displacements and each slab's far face, which DFT holds as they are. r²SCAN+rVV10 in our DFT code (PAW, 480 eV, dipole correction) relaxed up to 6 Å on each side of the interface, and the same atoms of each slab alone, for up to three pairs of endings. The values are those of the pair with the highest work of separation less the cost of its two cuts, which is the potential's less what the bare slabs gain in DFT. Band edges are those of the unstrained bulk crystals in HSE06, plus any spin–orbit shift from r²SCAN in VASP, lined up by the atoms' potentials in each slab's middle, and followed to the interface along any field there.", "check_against_measurements": {"summary": "The barriers were compared with published measurements on 249 pairs, whatever face was measured and with a pair's two barriers related by its measured gap, and were 0.45 eV off for electrons and 0.53 for holes (root mean square), with the largest misses on wide gaps. Their differences between two substrates under one metal beat predicting none, though for electrons only narrowly without the gaps of over 5 eV, but those between two metals on one substrate didn't: they were 0.44 eV off against 0.38, though 70% of those measured at 0.2 eV or more had the right sign. The works were compared with those of 62 pairs, mostly from liquid drops on ceramics or glass and then raised by 28% (the median by which the solid metals' calculated surface energies exceed their liquids' measured surface tensions), and were 0.76 J/m² too high on average, most of all on nitrides, SiC and diamond, and their differences were worse than predicting none (1.04 against 0.54 J/m²). The dipole is unchecked. Where two metals' barriers were calculated to differ by 0.65 eV or more, the measured difference was typically a third of that, so a ranking of metals is the calculation's, and may not hold in real contacts. The 25 electron barriers that were calculated at 0.6 eV or less, with 1.5 eV or more for holes, were 0.5 eV too low on average. About a fifth of the library was added after this comparison: most of its magnets, ordered alloys and semimetals, every crystal of over 24 atoms, and those with Pr, Nd or a noble gas. Eleven electron barriers with those metals, seven of them Cr's, were then 0.77 eV off, or 0.43 without Cr on BN, which was 2.2 eV too low. Three more were stopped unfinished.", "properties": {"electron barrier": {"bar": "missed, with an error in a change of substrate of 0.63 eV, against a bar of 0.40 and 1.31 for predicting no change", "least_change_taken_as_resolved": "0.65 eV"}, "hole barrier": {"bar": "missed, with an error in a change of substrate of 0.80 eV, against a bar of 0.40 and 1.71 for predicting no change", "least_change_taken_as_resolved": "0.8 eV"}}, "failed": {"a barrier's change between two metals on one substrate": "an error of 0.44 eV, against a bar of 0.40 and 0.38 for predicting no change", "work of separation": "an error in a change of 1.04 J/m², against a bar of 0.45 and 0.54 for predicting no change"}}, "known_limit": "Against measurements of liquid metals on crystals with a gap, this method's works of separation did worse than predicting no change. They are those of ideal, clean faces, and can be many times the measured ones, above all on diamond, SiC and nitrides.", "warnings": ["Only those faces of Ca₂SiO₄ that have small cells were tried, so it may have one of lower energy.", "Nothing tests how far the two crystals would react in time, or whether this interface could be grown. Other faces, endings or oxygen contents can give very different values."], "substrate": {"formula": "Ca2SiO4", "space_group": "Pnma", "lattice_lengths_A": [11.174, 6.745, 5.072], "face": "(100)", "cells_in_the_ending": 1, "outer_planes_before_relaxing": "Ca, O₂ at 0.6 Å, SiO at 1.4 Å, O at 2.0 Å", "on_the_relaxed_bare_face": "each element's outermost atom lies at a depth of 0.0 Å for Ca, 0.3 Å for O and 1.0 Å for Si", "hse06_gap_eV": 5.93, "r2scan_rvv10_gap_without_spin_orbit_coupling_eV": 4.7, "spin_orbit_coupling_included": false, "bare_ionisation_energy_eV": 5.47, "bare_electron_affinity_eV": -0.46}, "film": {"formula": "NiSi2", "space_group": "Fm-3m", "lattice_lengths_A": [5.375, 5.375, 5.375], "face": "(111)", "cells_in_the_ending": 1, "outer_planes_before_relaxing": "Si, Ni at 0.8 Å, Si at 1.6 Å", "on_the_relaxed_bare_face": "each element's outermost atom lies at a depth of 0.0 Å for Si and 0.7 Å for Ni", "note": "The lattice lengths are the unstrained crystal's, and the bare levels the strained film's.", "bare_work_function_eV": 4.74}, "fit": "8 cells of NiSi₂(111) on 3 of Ca₂SiO₄(100), with [1-21] along [010], in 102.6 Å² and 264 atoms; the film is strained by +2.5% and +0.1% in the plane and −0.7% along its normal", "values": {"electron_barrier_eV": 1.85, "hole_barrier_eV": 4.08, "work_of_separation_J_per_m2": 0.8, "shortest_distance_across_A": 1.76, "interface_dipole_eV": 3.34}, "standard_errors": {}, "definitions": {"electron_barrier_eV": "The substrate's conduction edge less the Fermi level.", "hole_barrier_eV": "The Fermi level less the substrate's valence edge.", "work_of_separation_J_per_m2": "The energy to part the interface into two relaxed slabs, with the film still strained.", "shortest_distance_across_A": "The shortest distance between an atom of the substrate and one of the film.", "interface_dipole_eV": "How far joining raises the film's levels against the substrate's, from where a common vacuum level puts them."}, "search": ["the learned potential PET-MAD, with D3's dispersion, relaxed 32 placings, and has a work of separation of 0.94 J/m² for this one", "Ca₂SiO₄ ends, before relaxing and in one cell of its face, in Ca, O₂ at 0.6 Å, SiO at 1.4 Å, O at 2.0 Å", "NiSi₂ ends, before relaxing and in one cell of its face, in Si, Ni at 0.8 Å, Si at 1.6 Å"], "other_endings": [], "bonding": "shortest distance across 1.76 Å (Si–O, the film's atom first); contacts within 1.17 times their covalent radii and 0.7 Å of both atoms' shortest: Si–O 2.9 per nm² at 1.76–1.81 Å, Ni–Ca 4.9 per nm² at 2.81–3.45 Å, Si–Ca 4.9 per nm² at 2.85–3.25 Å", "structure": {"cell_A": [[0.0, 6.745, 0.0], [-15.217, 0.0, 0.0], [0.0, 0.0, 48.0]], "symbols": "Ca O O Si O O Ca Ca O O Si O O Ca Ca O O Si O O Ca Ca O O Si O O Ca Ca O O Si O O Ca Ca O O Si O O Ca Ca O O Si O O Ca Ca O O Si O O Ca Ca O O Si O O Ca Ca O O Si O O Ca Ca O O Si O O Ca Ca O O Si O O Ca Ca O O Si O O Ca Ca O O Si O O Ca Ca O O Si O O Ca Ca O O Si O O Ca Ca O O Si O O Ca Ca O O Si O O Ca Ca O O Si O O Ca Ca O O Si O O Ca Ca O O Si O O Ca Ca O O Si O O Ca Ca O O Si O O Ca Ca O O Si O O Ca Si Ni Si Si Ni Si Si Ni Si Si Ni Si Si Ni Si Si Ni Si Si Ni Si Si Ni Si Si Ni Si Si Ni Si Si Ni Si Si Ni Si Si Ni Si Si Ni Si Si Ni Si Si Ni Si Si Ni Si Si Ni Si Si Ni Si Si Ni Si Si Ni Si Si Ni Si Si Ni Si Si Ni Si Si Ni Si Si Ni Si Si Ni Si Si Ni Si Si Ni Si Si Ni Si Si Ni Si Si Ni Si", "substrate_atoms": 168, "positions_from_the_learned_potential_A": [[-7.85, 5.06, 7.21], [-8.62, 0.31, 7.57], [-8.61, 3.06, 7.57], [-8.04, 1.69, 8.26], [-6.44, 1.69, 8.47], [-6.55, 5.06, 8.9], [-10.2, 3.32, 9.33], [-10.2, 0.05, 9.34], [-8.74, 1.69, 9.78], [-8.87, 5.06, 10.29], [-7.25, 5.06, 10.42], [-6.6, 6.36, 11.16], [-6.6, 3.75, 11.16], [-7.57, 1.69, 11.73], [-10.09, 5.06, 12.42], [-9.12, 0.37, 13.06], [-9.12, 3.0, 13.06], [-9.78, 1.69, 13.79], [-6.33, 1.69, 13.84], [-6.1, 5.06, 14.44], [-7.61, 3.37, 14.88], [-7.61, 0.0, 14.88], [-9.12, 1.69, 15.31], [-8.88, 5.06, 15.91], [-5.44, 5.06, 15.96], [-6.1, 6.37, 16.7], [-6.1, 3.74, 16.7], [-5.13, 1.69, 17.33], [-7.66, 5.06, 18.01], [-8.64, 0.37, 18.64], [-8.64, 3.0, 18.64], [-7.97, 1.69, 19.38], [-6.35, 1.69, 19.42], [-6.58, 5.06, 20.02], [-10.14, 3.37, 20.46], [-10.14, 0.0, 20.46], [-8.63, 1.69, 20.9], [-8.87, 5.06, 21.5], [-7.24, 5.06, 21.54], [-6.58, 6.37, 22.28], [-6.58, 3.74, 22.28], [-7.56, 1.69, 22.91], [-10.12, 5.1, 23.61], [-9.15, 0.39, 24.11], [-9.14, 3.02, 24.26], [-9.79, 1.66, 24.92], [-6.34, 1.64, 25.0], [-6.06, 4.75, 25.73], [-7.67, 3.31, 26.06], [-7.55, 6.62, 25.97], [-9.04, 1.55, 26.4], [-8.86, 5.03, 26.88], [-5.25, 5.06, 27.12], [-5.98, 6.4, 27.63], [-5.47, 3.82, 28.27], [-4.94, 1.42, 28.34], [-2.78, 5.06, 7.21], [-3.54, 0.31, 7.57], [-3.54, 3.06, 7.57], [-2.96, 1.69, 8.26], [-1.37, 1.69, 8.47], [-1.48, 5.06, 8.9], [-5.13, 3.32, 9.33], [-5.13, 0.05, 9.34], [-3.66, 1.69, 9.78], [-3.8, 5.06, 10.29], [-2.18, 5.06, 10.42], [-1.53, 6.36, 11.16], [-1.53, 3.75, 11.16], [-2.5, 1.69, 11.73], [-5.02, 5.06, 12.42], [-4.04, 0.37, 13.06], [-4.04, 3.0, 13.06], [-4.71, 1.69, 13.79], [-1.26, 1.69, 13.84], [-1.03, 5.06, 14.44], [-2.54, 3.37, 14.88], [-2.54, 0.0, 14.88], [-4.05, 1.69, 15.31], [-3.81, 5.06, 15.91], [-0.37, 5.06, 15.96], [-1.03, 6.37, 16.7], [-1.03, 3.74, 16.7], [-0.05, 1.69, 17.33], [-2.59, 5.06, 18.01], [-3.56, 0.37, 18.64], [-3.56, 3.0, 18.64], [-2.9, 1.69, 19.38], [-1.28, 1.69, 19.42], [-1.51, 5.06, 20.02], [-5.07, 3.37, 20.46], [-5.07, 0.0, 20.46], [-3.56, 1.69, 20.9], [-3.8, 5.06, 21.5], [-2.17, 5.06, 21.54], [-1.51, 6.37, 22.28], [-1.51, 3.74, 22.28], [-2.48, 1.69, 22.91], [-5.04, 5.0, 23.59], [-4.09, 0.33, 24.14], [-4.07, 2.95, 24.15], [-4.72, 1.64, 24.89], [-1.25, 1.74, 24.96], [-1.0, 4.84, 25.64], [-2.62, 3.37, 25.93], [-2.48, 6.68, 25.83], [-3.99, 1.64, 26.38], [-3.69, 5.11, 26.8], [-0.35, 5.15, 27.12], [-1.0, 6.55, 27.53], [-0.96, 3.94, 28.2], [-0.29, 1.69, 28.19], [-12.93, 5.06, 7.21], [-13.69, 0.31, 7.57], [-13.69, 3.06, 7.57], [-13.11, 1.69, 8.26], [-11.51, 1.69, 8.47], [-11.62, 5.06, 8.9], [-0.06, 3.32, 9.33], [-0.06, 0.05, 9.34], [-13.81, 1.69, 9.78], [-13.94, 5.06, 10.29], [-12.33, 5.06, 10.42], [-11.68, 6.36, 11.16], [-11.68, 3.75, 11.16], [-12.65, 1.69, 11.73], [-15.16, 5.06, 12.42], [-14.19, 0.37, 13.06], [-14.19, 3.0, 13.06], [-14.85, 1.69, 13.79], [-11.4, 1.69, 13.84], [-11.17, 5.06, 14.44], [-12.68, 3.37, 14.88], [-12.68, 0.0, 14.88], [-14.19, 1.69, 15.31], [-13.96, 5.06, 15.91], [-10.51, 5.06, 15.96], [-11.17, 6.37, 16.7], [-11.17, 3.74, 16.7], [-10.2, 1.69, 17.33], [-12.73, 5.06, 18.01], [-13.71, 0.37, 18.64], [-13.71, 3.0, 18.64], [-13.05, 1.69, 19.38], [-11.42, 1.69, 19.42], [-11.65, 5.06, 20.02], [0.0, 3.37, 20.46], [0.0, 0.0, 20.46], [-13.71, 1.69, 20.9], [-13.94, 5.06, 21.5], [-12.31, 5.06, 21.54], [-11.65, 6.37, 22.28], [-11.65, 3.74, 22.28], [-12.63, 1.69, 22.91], [-15.15, 5.07, 23.58], [-14.19, 0.4, 24.31], [-14.17, 3.03, 24.11], [-14.84, 1.78, 24.91], [-11.4, 1.74, 25.11], [-11.2, 5.45, 25.72], [-12.68, 3.58, 25.96], [-12.82, 0.13, 26.22], [-14.21, 1.92, 26.44], [-13.98, 5.11, 26.99], [-10.44, 5.16, 27.15], [-10.81, 6.44, 28.24], [-11.17, 3.83, 27.67], [-10.21, 2.0, 28.15], [-3.05, 4.61, 40.79], [-3.05, 2.37, 40.05], [-4.96, 3.51, 39.35], [-3.05, 2.36, 37.76], [-4.96, 3.5, 36.99], [-3.05, 4.64, 36.26], [-4.95, 3.51, 34.68], [-3.06, 4.65, 33.94], [-3.05, 2.46, 33.08], [-3.07, 4.72, 31.55], [-3.07, 2.54, 30.75], [-5.08, 3.78, 29.98], [-6.86, 4.61, 40.79], [-6.86, 2.37, 40.05], [-8.76, 3.51, 39.35], [-6.86, 2.36, 37.76], [-8.76, 3.5, 36.99], [-6.86, 4.64, 36.26], [-8.75, 3.49, 34.68], [-6.86, 4.64, 33.94], [-6.85, 2.4, 33.18], [-6.87, 4.64, 31.59], [-6.79, 2.4, 30.92], [-8.73, 3.5, 30.15], [-4.96, 1.23, 40.79], [-4.96, 5.75, 40.05], [-6.86, 0.14, 39.35], [-4.96, 5.73, 37.76], [-6.86, 0.12, 36.99], [-4.95, 1.26, 36.26], [-6.85, 0.13, 34.67], [-4.93, 1.29, 33.95], [-4.96, 5.8, 33.19], [-4.9, 1.31, 31.6], [-4.97, 5.86, 30.93], [-6.93, 0.17, 30.25], [-10.66, 4.61, 40.79], [-10.66, 2.37, 40.05], [-12.56, 3.51, 39.35], [-10.66, 2.36, 37.76], [-12.56, 3.5, 36.99], [-10.66, 4.64, 36.26], [-12.58, 3.48, 34.67], [-10.66, 4.6, 33.95], [-10.67, 2.35, 33.2], [-10.64, 4.49, 31.59], [-10.69, 2.23, 30.92], [-12.57, 3.45, 30.21], [-8.76, 1.23, 40.79], [-8.76, 5.75, 40.05], [-10.66, 0.14, 39.35], [-8.76, 5.73, 37.76], [-10.66, 0.12, 36.99], [-8.76, 1.26, 36.26], [-10.67, 0.1, 34.68], [-8.75, 1.26, 33.96], [-8.78, 5.77, 33.2], [-8.74, 1.25, 31.61], [-8.78, 5.74, 30.92], [-10.73, 6.59, 30.01], [-14.47, 4.61, 40.79], [-14.47, 2.37, 40.05], [-1.15, 3.51, 39.35], [-14.47, 2.36, 37.76], [-1.15, 3.5, 36.99], [-14.47, 4.64, 36.26], [-1.17, 3.51, 34.68], [-14.48, 4.64, 33.96], [-14.48, 2.41, 33.17], [-14.5, 4.62, 31.61], [-14.53, 2.43, 30.89], [-1.17, 3.81, 29.95], [-12.56, 1.23, 40.79], [-12.57, 5.75, 40.05], [-14.47, 0.14, 39.35], [-12.56, 5.73, 37.76], [-14.47, 0.12, 36.99], [-12.56, 1.26, 36.26], [-14.49, 0.13, 34.67], [-12.59, 1.25, 33.96], [-12.56, 5.75, 33.23], [-12.61, 1.2, 31.62], [-12.55, 5.65, 30.99], [-14.37, 0.1, 30.23], [-1.15, 1.23, 40.79], [-1.15, 5.75, 40.05], [-3.05, 0.14, 39.35], [-1.15, 5.73, 37.76], [-3.05, 0.12, 36.99], [-1.15, 1.26, 36.26], [-3.06, 0.14, 34.67], [-1.18, 1.29, 33.93], [-1.16, 5.79, 33.21], [-1.19, 1.31, 31.57], [-1.15, 5.84, 30.97], [-3.01, 0.22, 30.15]], "relaxed_positions_A": [[-7.85, 5.06, 7.21], [-8.62, 0.31, 7.57], [-8.61, 3.06, 7.57], [-8.04, 1.69, 8.26], [-6.44, 1.69, 8.47], [-6.55, 5.06, 8.9], [-10.2, 3.32, 9.33], [-10.2, 0.05, 9.34], [-8.74, 1.69, 9.78], [-8.87, 5.06, 10.29], [-7.25, 5.06, 10.42], [-6.6, 6.36, 11.16], [-6.6, 3.75, 11.16], [-7.57, 1.69, 11.73], [-10.09, 5.06, 12.42], [-9.12, 0.37, 13.06], [-9.12, 3.0, 13.06], [-9.78, 1.69, 13.79], [-6.33, 1.69, 13.84], [-6.1, 5.06, 14.44], [-7.61, 3.37, 14.88], [-7.61, 0.0, 14.88], [-9.12, 1.69, 15.31], [-8.88, 5.06, 15.91], [-5.44, 5.06, 15.96], [-6.1, 6.37, 16.7], [-6.1, 3.74, 16.7], [-5.13, 1.69, 17.33], [-7.66, 5.06, 18.01], [-8.64, 0.37, 18.64], [-8.64, 3.0, 18.64], [-7.97, 1.69, 19.38], [-6.35, 1.69, 19.42], [-6.58, 5.06, 20.02], [-10.14, 3.37, 20.46], [-10.14, 0.0, 20.46], [-8.63, 1.69, 20.9], [-8.87, 5.06, 21.5], [-7.24, 5.06, 21.54], [-6.58, 6.37, 22.28], [-6.58, 3.74, 22.28], [-7.56, 1.69, 22.91], [-10.12, 5.09, 23.63], [-9.15, 0.39, 24.09], [-9.14, 3.01, 24.25], [-9.79, 1.65, 24.91], [-6.33, 1.64, 24.98], [-6.07, 4.74, 25.71], [-7.67, 3.29, 26.06], [-7.55, 6.61, 25.96], [-9.04, 1.54, 26.38], [-8.87, 5.03, 26.83], [-5.27, 5.06, 27.11], [-5.98, 6.41, 27.6], [-5.47, 3.82, 28.26], [-4.97, 1.41, 28.33], [-2.78, 5.06, 7.21], [-3.54, 0.31, 7.57], [-3.54, 3.06, 7.57], [-2.96, 1.69, 8.26], [-1.37, 1.69, 8.47], [-1.48, 5.06, 8.9], [-5.13, 3.32, 9.33], [-5.13, 0.05, 9.34], [-3.66, 1.69, 9.78], [-3.8, 5.06, 10.29], [-2.18, 5.06, 10.42], [-1.53, 6.36, 11.16], [-1.53, 3.75, 11.16], [-2.5, 1.69, 11.73], [-5.02, 5.06, 12.42], [-4.04, 0.37, 13.06], [-4.04, 3.0, 13.06], [-4.71, 1.69, 13.79], [-1.26, 1.69, 13.84], [-1.03, 5.06, 14.44], [-2.54, 3.37, 14.88], [-2.54, 0.0, 14.88], [-4.05, 1.69, 15.31], [-3.81, 5.06, 15.91], [-0.37, 5.06, 15.96], [-1.03, 6.37, 16.7], [-1.03, 3.74, 16.7], [-0.05, 1.69, 17.33], [-2.59, 5.06, 18.01], [-3.56, 0.37, 18.64], [-3.56, 3.0, 18.64], [-2.9, 1.69, 19.38], [-1.28, 1.69, 19.42], [-1.51, 5.06, 20.02], [-5.07, 3.37, 20.46], [-5.07, 0.0, 20.46], [-3.56, 1.69, 20.9], [-3.8, 5.06, 21.5], [-2.17, 5.06, 21.54], [-1.51, 6.37, 22.28], [-1.51, 3.74, 22.28], [-2.48, 1.69, 22.91], [-5.03, 5.0, 23.6], [-4.09, 0.34, 24.12], [-4.05, 2.96, 24.16], [-4.72, 1.64, 24.89], [-1.25, 1.74, 24.96], [-1.01, 4.82, 25.64], [-2.61, 3.35, 26.0], [-2.48, 6.67, 25.82], [-4.0, 1.62, 26.38], [-3.71, 5.11, 26.77], [-0.35, 5.14, 27.11], [-1.0, 6.55, 27.51], [-0.96, 3.94, 28.19], [-0.3, 1.69, 28.19], [-12.93, 5.06, 7.21], [-13.69, 0.31, 7.57], [-13.69, 3.06, 7.57], [-13.11, 1.69, 8.26], [-11.51, 1.69, 8.47], [-11.62, 5.06, 8.9], [-0.06, 3.32, 9.33], [-0.06, 0.05, 9.34], [-13.81, 1.69, 9.78], [-13.94, 5.06, 10.29], [-12.33, 5.06, 10.42], [-11.68, 6.36, 11.16], [-11.68, 3.75, 11.16], [-12.65, 1.69, 11.73], [-15.16, 5.06, 12.42], [-14.19, 0.37, 13.06], [-14.19, 3.0, 13.06], [-14.85, 1.69, 13.79], [-11.4, 1.69, 13.84], [-11.17, 5.06, 14.44], [-12.68, 3.37, 14.88], [-12.68, 0.0, 14.88], [-14.19, 1.69, 15.31], [-13.96, 5.06, 15.91], [-10.51, 5.06, 15.96], [-11.17, 6.37, 16.7], [-11.17, 3.74, 16.7], [-10.2, 1.69, 17.33], [-12.73, 5.06, 18.01], [-13.71, 0.37, 18.64], [-13.71, 3.0, 18.64], [-13.05, 1.69, 19.38], [-11.42, 1.69, 19.42], [-11.65, 5.06, 20.02], [0.0, 3.37, 20.46], [0.0, 0.0, 20.46], [-13.71, 1.69, 20.9], [-13.94, 5.06, 21.5], [-12.31, 5.06, 21.54], [-11.65, 6.37, 22.28], [-11.65, 3.74, 22.28], [-12.63, 1.69, 22.91], [-15.15, 5.06, 23.6], [-14.19, 0.4, 24.3], [-14.17, 3.02, 24.11], [-14.84, 1.77, 24.92], [-11.4, 1.74, 25.08], [-11.22, 5.43, 25.7], [-12.68, 3.57, 25.97], [-12.81, 0.14, 26.23], [-14.21, 1.91, 26.44], [-13.98, 5.11, 26.97], [-10.44, 5.15, 27.13], [-10.82, 6.44, 28.21], [-11.14, 3.8, 27.65], [-10.16, 1.98, 28.16], [-3.07, 4.59, 40.8], [-3.07, 2.36, 40.06], [-4.98, 3.5, 39.36], [-3.07, 2.34, 37.78], [-4.98, 3.48, 37.0], [-3.07, 4.62, 36.27], [-4.97, 3.51, 34.69], [-3.07, 4.65, 33.93], [-3.07, 2.45, 33.07], [-3.08, 4.72, 31.55], [-3.08, 2.55, 30.72], [-5.07, 3.79, 29.98], [-6.88, 4.59, 40.8], [-6.88, 2.36, 40.06], [-8.78, 3.5, 39.36], [-6.88, 2.34, 37.78], [-8.78, 3.48, 37.0], [-6.88, 4.62, 36.27], [-8.77, 3.49, 34.7], [-6.87, 4.64, 33.92], [-6.87, 2.4, 33.16], [-6.87, 4.66, 31.56], [-6.84, 2.42, 30.88], [-8.75, 3.54, 30.18], [-4.98, 1.22, 40.8], [-4.98, 5.73, 40.06], [-6.88, 0.12, 39.36], [-4.98, 5.72, 37.78], [-6.88, 0.11, 37.0], [-4.97, 1.25, 36.27], [-6.86, 0.13, 34.68], [-4.95, 1.29, 33.93], [-4.97, 5.8, 33.18], [-4.93, 1.34, 31.58], [-4.97, 5.88, 30.92], [-6.96, 0.16, 30.23], [-10.68, 4.59, 40.8], [-10.68, 2.36, 40.06], [-12.58, 3.5, 39.36], [-10.68, 2.34, 37.78], [-12.58, 3.48, 37.0], [-10.68, 4.62, 36.27], [-12.59, 3.48, 34.69], [-10.67, 4.61, 33.94], [-10.68, 2.36, 33.18], [-10.67, 4.53, 31.58], [-10.71, 2.27, 30.9], [-12.59, 3.47, 30.19], [-8.78, 1.22, 40.8], [-8.78, 5.73, 40.06], [-10.68, 0.12, 39.36], [-8.78, 5.72, 37.78], [-10.68, 0.11, 37.0], [-8.78, 1.25, 36.27], [-10.68, 0.11, 34.69], [-8.77, 1.26, 33.96], [-8.79, 5.77, 33.19], [-8.77, 1.26, 31.61], [-8.8, 5.75, 30.92], [-10.75, 6.61, 30.01], [-14.49, 4.59, 40.8], [-14.49, 2.36, 40.06], [-1.17, 3.5, 39.36], [-14.49, 2.34, 37.78], [-1.17, 3.48, 37.0], [-14.49, 4.62, 36.27], [-1.18, 3.51, 34.7], [-14.49, 4.63, 33.95], [-14.49, 2.4, 33.16], [-14.52, 4.63, 31.59], [-14.53, 2.43, 30.87], [-1.18, 3.81, 29.96], [-12.58, 1.22, 40.8], [-12.59, 5.73, 40.06], [-14.49, 0.12, 39.36], [-12.58, 5.72, 37.78], [-14.49, 0.11, 37.0], [-12.58, 1.25, 36.27], [-14.5, 0.13, 34.69], [-12.59, 1.25, 33.96], [-12.58, 5.75, 33.22], [-12.61, 1.22, 31.61], [-12.58, 5.68, 30.96], [-14.4, 0.11, 30.28], [-1.17, 1.22, 40.8], [-1.17, 5.73, 40.06], [-3.07, 0.12, 39.36], [-1.17, 5.72, 37.78], [-3.07, 0.11, 37.0], [-1.17, 1.25, 36.27], [-3.07, 0.13, 34.69], [-1.19, 1.29, 33.93], [-1.17, 5.79, 33.21], [-1.21, 1.34, 31.56], [-1.17, 5.86, 30.96], [-3.02, 0.22, 30.17]], "largest_force_eV_per_A": 0.077}, "run_times": ["structure search with the learned potential PET-MAD and D3 (264 atoms): 638 s on 16 vCPUs (Intel Xeon).", "r²SCAN+rVV10 potentials and edges of a bulk crystal in our DFT code (28 atoms): 15 s on 16 vCPUs (AMD EPYC).", "HSE06 band edges of a bulk crystal in our DFT code (28 atoms): 21 s on 60 vCPUs (AMD EPYC).", "r²SCAN+rVV10 relaxation of a slab in our DFT code, 3 runs (96 to 264 atoms): 138 to 4,030 s each on 16 vCPUs (Intel Xeon).", "r²SCAN+rVV10 single point of a slab in our DFT code (264 atoms): 330 s on 60 vCPUs (AMD EPYC).", "r²SCAN+rVV10 single point of a slab in our DFT code, 2 runs (96 to 168 atoms): 46 to 153 s each on 16 vCPUs (Intel Xeon)."]}